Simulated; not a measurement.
{"material": "Fddd BaAu₂P₄(001) on Pnma ThS₂(100)", "family": "junctions of semiconductors and insulators", "design": {"substrate": "ThS2", "film": "BaAu2P4", "fit": 1}, "method": "One abrupt interface between two stoichiometric slabs in vacuum, at 0 K, with the film strained to the substrate. Indices are on the axes of each space group's standard setting. Each crystal was relaxed beforehand in r²SCAN+rVV10 in VASP. The learned potential PET-MAD ranked its faces and endings, and with D3 chose the arrangement, and but for magnetic metals and some other magnets set the film's thinning and inner displacements and each slab's far face, which DFT holds as they are. r²SCAN+rVV10 in our DFT code (PAW, 480 eV, dipole correction) relaxed up to 6 Å on each side of the interface, and the same atoms of each slab alone, for up to three pairs of endings. The values are those of the pair with the highest work of separation less the cost of its two cuts, which is the potential's less what the bare slabs gain in DFT. That pair's bare film is then compared, by its shape, with a table, made once beforehand, of the substrates that this library's calculations relaxed for the same cut of its face. Here the most like of them lies clearly above the lowest in a cell that tiles this one, of those with no more paired anions. So the film is also started from that lowest slab, strained to fit, and relaxed and run in the same way as the search's. It ends 0.05 J/m² lower, so the work of separation, the film's bare levels and the dipole are that film's. The field that carries the film's band edges to the interface in the joined cell is still fitted with the search's own film. Band edges are those of the unstrained bulk crystals in HSE06, plus any spin–orbit shift, lined up by the atoms' potentials in each slab's middle, and followed to the interface along any field there. The spin–orbit shifts of ThS₂ and BaAu₂P₄ are from r²SCAN in VASP.", "check_against_measurements": {"summary": "The valence offsets were compared with published measurements on 103 pairs, whatever face was measured, and the conduction offsets on 40, many of them derived from measured gaps. They were 0.91 and 0.93 eV off (root mean square). Half of the valence offsets were within 0.38 eV, but 19 missed by over 1 eV, and the worst by 3.9 eV. Sorted afterwards, those with a face that is said to be made neutral by a partly filled plane, or with a warning of a field, did no better than predicting no change, and those with a gap of over 6 eV were about 1.2 eV off. The work and the dipole are unchecked. About a fifth of the library was added after this comparison: most of its magnets, ordered alloys and semimetals, every crystal of over 24 atoms, and those with Pr, Nd or a noble gas.", "properties": {"valence offset": {"bar": "missed, with a mean error in a change of 0.92 eV, against a bar of 0.35 and 1.76 for predicting no change", "least_change_taken_as_resolved": "0.95 eV"}, "conduction offset": {"bar": "missed, with a mean error in a change of 0.70 eV, against a bar of 0.35 and 1.42 for predicting no change", "least_change_taken_as_resolved": "0.95 eV"}}}, "known_limit": "Our DFT code often warns that a k-mesh, which is shifted off Γ, lacks the crystal's symmetry. For 107 bulk crystals with that warning, the HSE06 gaps were within 0.1 eV of VASP's. Its effect on the slabs is untested.", "warnings": ["Nothing tests how far the two crystals would react in time, or whether this interface could be grown. Other faces, endings or oxygen contents can give very different values."], "caution": "Some of these results are doubtful; see the notes after them.", "substrate": {"formula": "ThS2", "space_group": "Pnma", "lattice_lengths_A": [7.269, 4.285, 8.624], "face": "(100)", "cells_in_the_ending": 1, "outer_planes_before_relaxing": "S, S at 1.2 Å, Th₂ at 2.0 Å, S at 2.8 Å", "on_the_relaxed_bare_face": "each element's outermost atom lies at a depth of 0.0 Å for S and 1.6 Å for Th", "hse06_gap_eV": 1.65, "r2scan_rvv10_gap_without_spin_orbit_coupling_eV": 1.3, "spin_orbit_coupling_included": true, "bare_ionisation_energy_eV": 6.94, "bare_electron_affinity_eV": 5.3}, "film": {"formula": "BaAu2P4", "space_group": "Fddd", "lattice_lengths_A": [6.518, 8.895, 21.862], "face": "(001)", "cells_in_the_ending": 1, "outer_planes_before_relaxing": "AuP₂, Ba at 1.9 Å", "on_the_relaxed_bare_face": "each element's outermost atom lies at a depth of 0.0 Å for P, 1.0 Å for Au and 1.2 Å for Ba", "note": "The lattice lengths are the unstrained crystal's, and the bare levels the strained film's.", "hse06_gap_eV": 0.75, "r2scan_rvv10_gap_without_spin_orbit_coupling_eV": 0.48, "spin_orbit_coupling_included": true, "bare_ionisation_energy_eV": 5.08, "bare_electron_affinity_eV": 4.33}, "fit": "4 cells of BaAu₂P₄(001) on 3 of ThS₂(100), with [010] along [001], in 110.9 Å² and 266 atoms; the film is strained by −1.4% and −3.0% in the plane and +2.5% along its normal", "values": {"valence_offset_eV": null, "conduction_offset_eV": null, "work_of_separation_J_per_m2": null, "shortest_distance_across_A": 2.13, "interface_dipole_eV": null, "alignment": null}, "standard_errors": {}, "definitions": {"valence_offset_eV": "The film's valence edge less the substrate's.", "conduction_offset_eV": "The film's conduction edge less the substrate's.", "work_of_separation_J_per_m2": "The energy to part the interface into two relaxed slabs, with the film still strained.", "shortest_distance_across_A": "The shortest distance between an atom of the substrate and one of the film.", "interface_dipole_eV": "How far joining raises the film's levels against the substrate's, from where a common vacuum level puts them."}, "search": ["ThS₂ ends, before relaxing and in one cell of its face, in S, S at 1.2 Å, Th₂ at 2.0 Å, S at 2.8 Å", "BaAu₂P₄ ends, before relaxing and in one cell of its face, in AuP₂, Ba at 1.9 Å"], "other_endings": [], "bonding": "shortest distance across 2.13 Å (P–S, the film's atom first); contacts within 1.17 times their covalent radii and 0.7 Å of both atoms' shortest: P–S 1.8 per nm² at 2.13–2.14 Å, Au–S 1.8 per nm² at 2.60–2.79 Å, P–Th 5.4 per nm² at 2.92–3.19 Å, Au–Th 0.9 per nm² at 3.32 Å, Ba–S 1.8 per nm² at 3.32–3.43 Å", "structure": {"cell_A": [[0.0, 8.624, 0.0], [-12.856, 0.0, 0.0], [0.0, 0.0, 67.2]], "symbols": "S S Th Th S S S S Th Th S S S S Th Th S S S S Th Th S S S S Th Th S S S S Th Th S S S S Th Th S S S S Th Th S S S S Th Th S S S S Th Th S S S S Th Th S S S S Th Th S S S S Th Th S S S S Th Th S S S S Th Th S S S S Th Th S S S S Th Th S S S S Th Th S S S S Th Th S S S S Th Th S S S S Th Th S S Au P P Ba P P Au Au P P Ba P P Au Au P P Ba P P Au Au P P Ba P P Au Au P P Ba P P Au Au P P Ba P P Au Au P P Ba P P Au Au P P Ba P P Au Au P P Ba P P Au Au P P Ba P P Au Au P P Ba P P Au Au P P Ba P P Au Au P P Ba P P Au Au P P Ba P P Au Au P P Ba P P Au Au P P Ba P P Au Au P P Ba P P Au Au P P Ba P P Au Au P P Ba P P Au Au P P Ba P P Au", "substrate_atoms": 126, "positions_from_the_learned_potential_A": [[-7.5, 6.88, 7.19], [-5.36, 4.22, 7.71], [-7.5, 3.41, 9.12], [-5.36, 7.22, 8.79], [-7.5, 0.68, 9.38], [-7.5, 5.78, 10.56], [-5.36, 2.84, 11.07], [-5.36, 8.03, 11.62], [-7.5, 1.03, 12.45], [-5.36, 5.38, 12.61], [-7.5, 3.71, 13.31], [-7.5, 7.2, 14.12], [-5.36, 1.43, 14.54], [-5.36, 4.92, 15.34], [-7.5, 3.29, 16.14], [-5.36, 7.6, 16.15], [-7.5, 0.6, 16.95], [-7.5, 5.74, 17.75], [-5.36, 2.88, 18.17], [-5.36, 8.02, 18.98], [-7.5, 1.02, 19.77], [-5.36, 5.33, 19.78], [-7.5, 3.71, 20.58], [-7.5, 7.2, 21.39], [-5.36, 1.43, 21.81], [-5.36, 4.92, 22.61], [-7.5, 3.29, 23.41], [-5.36, 7.6, 23.42], [-7.5, 0.6, 24.21], [-7.5, 5.74, 25.02], [-5.36, 2.88, 25.44], [-5.36, 8.02, 26.25], [-7.48, 1.05, 26.97], [-5.38, 5.39, 27.11], [-7.44, 3.7, 27.93], [-7.43, 7.17, 28.57], [-5.31, 1.43, 29.14], [-5.28, 4.88, 30.06], [-7.37, 2.96, 30.74], [-5.33, 7.58, 30.6], [-7.58, 0.16, 31.59], [-5.04, 2.68, 32.44], [-3.21, 6.88, 7.19], [-1.07, 4.22, 7.71], [-3.22, 3.41, 9.12], [-1.07, 7.22, 8.79], [-3.21, 0.68, 9.38], [-3.22, 5.78, 10.56], [-1.07, 2.84, 11.07], [-1.07, 8.03, 11.62], [-3.21, 1.03, 12.45], [-1.07, 5.38, 12.61], [-3.21, 3.71, 13.31], [-3.21, 7.2, 14.12], [-1.07, 1.43, 14.54], [-1.07, 4.92, 15.34], [-3.21, 3.29, 16.14], [-1.07, 7.6, 16.15], [-3.21, 0.6, 16.95], [-3.21, 5.74, 17.75], [-1.07, 2.88, 18.17], [-1.07, 8.02, 18.98], [-3.21, 1.02, 19.77], [-1.07, 5.33, 19.78], [-3.21, 3.71, 20.58], [-3.21, 7.2, 21.39], [-1.07, 1.43, 21.81], [-1.07, 4.92, 22.61], [-3.21, 3.29, 23.41], [-1.07, 7.6, 23.42], [-3.21, 0.6, 24.21], [-3.21, 5.74, 25.02], [-1.07, 2.88, 25.44], [-1.07, 8.02, 26.25], [-3.27, 1.07, 26.91], [-1.1, 5.31, 27.01], [-3.28, 3.73, 27.81], [-3.31, 7.17, 28.54], [-1.31, 1.51, 28.88], [-1.29, 4.96, 29.97], [-3.17, 2.91, 30.54], [-1.06, 7.72, 30.3], [-3.05, 0.0, 31.87], [-0.88, 2.82, 32.52], [-11.79, 6.88, 7.19], [-9.64, 4.22, 7.71], [-11.79, 3.41, 9.12], [-9.64, 7.22, 8.79], [-11.78, 0.68, 9.38], [-11.79, 5.78, 10.56], [-9.64, 2.84, 11.07], [-9.64, 8.03, 11.62], [-11.78, 1.03, 12.45], [-9.64, 5.38, 12.61], [-11.78, 3.71, 13.31], [-11.78, 7.2, 14.12], [-9.64, 1.43, 14.54], [-9.64, 4.92, 15.34], [-11.78, 3.29, 16.14], [-9.64, 7.6, 16.15], [-11.78, 0.6, 16.95], [-11.78, 5.74, 17.75], [-9.64, 2.88, 18.17], [-9.64, 8.02, 18.98], [-11.78, 1.02, 19.77], [-9.64, 5.33, 19.78], [-11.78, 3.71, 20.58], [-11.78, 7.2, 21.39], [-9.64, 1.43, 21.81], [-9.64, 4.92, 22.61], [-11.78, 3.29, 23.41], [-9.64, 7.6, 23.42], [-11.78, 0.6, 24.21], [-11.78, 5.74, 25.02], [-9.64, 2.88, 25.44], [-9.64, 8.02, 26.25], [-11.76, 1.03, 27.03], [-9.57, 5.36, 27.1], [-11.77, 3.73, 27.87], [-11.74, 7.06, 28.49], [-9.46, 1.46, 28.99], [-9.39, 5.03, 30.07], [-11.74, 3.71, 30.64], [-9.91, 7.76, 30.6], [-11.93, 0.94, 30.91], [-9.74, 2.66, 32.63], [-6.8, 5.69, 60.01], [-8.76, 4.49, 59.74], [-11.25, 6.88, 59.81], [-11.63, 3.54, 58.15], [-12.06, 6.85, 56.33], [-7.99, 4.55, 56.34], [-10.02, 5.7, 56.19], [-8.42, 7.86, 54.46], [-9.61, 2.4, 54.27], [-10.44, 0.38, 54.27], [-10.03, 5.7, 52.51], [-9.6, 0.38, 50.74], [-10.45, 2.39, 50.74], [-11.64, 7.86, 50.56], [-10.03, 5.7, 48.85], [-12.05, 4.55, 48.67], [-7.99, 6.85, 48.66], [-8.42, 3.54, 46.9], [-8.83, 6.84, 45.13], [-11.22, 4.56, 45.14], [-0.38, 5.7, 44.95], [-8.42, 3.54, 43.26], [-9.61, 6.71, 43.06], [-10.44, 4.69, 43.07], [-10.03, 1.39, 41.3], [-9.6, 4.7, 39.54], [-10.45, 6.7, 39.54], [-11.64, 3.55, 39.36], [-6.76, 5.68, 37.62], [-8.82, 4.59, 37.48], [-11.25, 6.83, 37.48], [-8.44, 8.06, 35.99], [-12.27, 6.34, 32.29], [-7.38, 4.93, 33.0], [-9.13, 6.39, 33.43], [-0.38, 5.69, 60.01], [-2.34, 4.49, 59.74], [-4.82, 6.88, 59.81], [-5.2, 3.54, 58.15], [-5.64, 6.85, 56.33], [-1.56, 4.55, 56.34], [-3.6, 5.7, 56.19], [-1.99, 7.86, 54.46], [-3.19, 2.4, 54.27], [-4.01, 0.38, 54.27], [-3.6, 5.7, 52.51], [-3.18, 0.38, 50.74], [-4.02, 2.39, 50.74], [-5.21, 7.86, 50.56], [-3.6, 5.7, 48.85], [-5.63, 4.55, 48.67], [-1.57, 6.85, 48.66], [-1.99, 3.54, 46.9], [-2.4, 6.84, 45.13], [-4.79, 4.56, 45.14], [-6.81, 5.7, 44.95], [-1.99, 3.54, 43.26], [-3.19, 6.71, 43.06], [-4.01, 4.69, 43.07], [-3.6, 1.39, 41.3], [-3.18, 4.7, 39.54], [-4.02, 6.7, 39.54], [-5.21, 3.55, 39.36], [-0.44, 5.71, 37.55], [-2.47, 4.59, 37.44], [-4.74, 6.84, 37.44], [-2.38, 7.62, 34.98], [-5.51, 6.16, 33.29], [-1.41, 4.08, 34.16], [-3.54, 4.88, 33.59], [-10.02, 1.38, 60.01], [-11.98, 0.18, 59.74], [-1.61, 2.57, 59.81], [-1.99, 7.86, 58.15], [-2.42, 2.54, 56.33], [-11.2, 0.24, 56.34], [-0.38, 1.39, 56.19], [-11.63, 3.54, 54.46], [-12.83, 6.71, 54.27], [-0.79, 4.69, 54.27], [-0.39, 1.39, 52.51], [-12.82, 4.7, 50.74], [-0.81, 6.7, 50.74], [-2.0, 3.55, 50.56], [-0.39, 1.39, 48.85], [-2.41, 0.23, 48.67], [-11.21, 2.54, 48.66], [-11.63, 7.86, 46.9], [-12.05, 2.53, 45.13], [-1.58, 0.24, 45.14], [-3.6, 1.39, 44.95], [-11.63, 7.86, 43.26], [-12.83, 2.4, 43.06], [-0.79, 0.38, 43.07], [-0.39, 5.7, 41.3], [-12.82, 0.38, 39.54], [-0.81, 2.39, 39.54], [-2.0, 7.86, 39.36], [-10.13, 1.54, 37.64], [-12.03, 0.23, 37.48], [-1.74, 2.55, 37.51], [-11.18, 4.31, 35.05], [-1.16, 2.19, 35.4], [-11.06, 7.74, 33.46], [-12.17, 0.6, 34.94], [-3.59, 1.38, 60.01], [-5.55, 0.18, 59.74], [-8.04, 2.57, 59.81], [-8.42, 7.86, 58.15], [-8.85, 2.54, 56.33], [-4.77, 0.24, 56.34], [-6.81, 1.39, 56.19], [-5.2, 3.54, 54.46], [-6.4, 6.71, 54.27], [-7.22, 4.69, 54.27], [-6.81, 1.39, 52.51], [-6.39, 4.7, 50.74], [-7.24, 6.7, 50.74], [-8.42, 3.55, 50.56], [-6.81, 1.39, 48.85], [-8.84, 0.23, 48.67], [-4.78, 2.54, 48.66], [-5.21, 7.86, 46.9], [-5.62, 2.53, 45.13], [-8.0, 0.24, 45.14], [-10.03, 1.39, 44.95], [-5.2, 7.86, 43.26], [-6.4, 2.4, 43.06], [-7.22, 0.38, 43.07], [-6.81, 5.7, 41.3], [-6.39, 0.38, 39.54], [-7.24, 2.39, 39.54], [-8.42, 7.86, 39.36], [-3.64, 1.29, 37.69], [-5.65, 0.2, 37.48], [-8.03, 2.56, 37.49], [-5.29, 3.33, 35.74], [-8.22, 3.09, 34.08], [-5.55, 7.85, 34.63], [-6.75, 1.14, 33.83]], "relaxed_positions_A": [[-7.5, 6.88, 7.19], [-5.36, 4.22, 7.71], [-7.5, 3.41, 9.12], [-5.36, 7.22, 8.79], [-7.5, 0.68, 9.38], [-7.5, 5.78, 10.56], [-5.36, 2.84, 11.07], [-5.36, 8.03, 11.62], [-7.5, 1.03, 12.45], [-5.36, 5.38, 12.61], [-7.5, 3.71, 13.31], [-7.5, 7.2, 14.12], [-5.36, 1.43, 14.54], [-5.36, 4.92, 15.34], [-7.5, 3.29, 16.14], [-5.36, 7.6, 16.15], [-7.5, 0.6, 16.95], [-7.5, 5.74, 17.75], [-5.36, 2.88, 18.17], [-5.36, 8.02, 18.98], [-7.5, 1.02, 19.77], [-5.36, 5.33, 19.78], [-7.5, 3.71, 20.58], [-7.5, 7.2, 21.39], [-5.36, 1.43, 21.81], [-5.36, 4.92, 22.61], [-7.5, 3.29, 23.41], [-5.36, 7.6, 23.42], [-7.5, 0.6, 24.21], [-7.5, 5.74, 25.02], [-5.36, 2.88, 25.44], [-5.36, 8.02, 26.25], [-7.49, 1.02, 27.01], [-5.37, 5.35, 27.12], [-7.45, 3.68, 27.95], [-7.43, 7.15, 28.56], [-5.29, 1.41, 29.16], [-5.26, 4.85, 30.06], [-7.37, 2.99, 30.82], [-5.34, 7.55, 30.57], [-7.53, 0.21, 31.61], [-5.04, 2.74, 32.54], [-3.21, 6.88, 7.19], [-1.07, 4.22, 7.71], [-3.22, 3.41, 9.12], [-1.07, 7.22, 8.79], [-3.21, 0.68, 9.38], [-3.22, 5.78, 10.56], [-1.07, 2.84, 11.07], [-1.07, 8.03, 11.62], [-3.21, 1.03, 12.45], [-1.07, 5.38, 12.61], [-3.21, 3.71, 13.31], [-3.21, 7.2, 14.12], [-1.07, 1.43, 14.54], [-1.07, 4.92, 15.34], [-3.21, 3.29, 16.14], [-1.07, 7.6, 16.15], [-3.21, 0.6, 16.95], [-3.21, 5.74, 17.75], [-1.07, 2.88, 18.17], [-1.07, 8.02, 18.98], [-3.21, 1.02, 19.77], [-1.07, 5.33, 19.78], [-3.21, 3.71, 20.58], [-3.21, 7.2, 21.39], [-1.07, 1.43, 21.81], [-1.07, 4.92, 22.61], [-3.21, 3.29, 23.41], [-1.07, 7.6, 23.42], [-3.21, 0.6, 24.21], [-3.21, 5.74, 25.02], [-1.07, 2.88, 25.44], [-1.07, 8.02, 26.25], [-3.26, 1.03, 26.95], [-1.09, 5.31, 27.04], [-3.25, 3.71, 27.84], [-3.27, 7.15, 28.55], [-1.33, 1.45, 28.92], [-1.26, 4.95, 30.03], [-3.18, 2.9, 30.61], [-1.04, 7.7, 30.4], [-3.1, 0.01, 31.89], [-0.92, 2.84, 32.62], [-11.79, 6.88, 7.19], [-9.64, 4.22, 7.71], [-11.79, 3.41, 9.12], [-9.64, 7.22, 8.79], [-11.78, 0.68, 9.38], [-11.79, 5.78, 10.56], [-9.64, 2.84, 11.07], [-9.64, 8.03, 11.62], [-11.78, 1.03, 12.45], [-9.64, 5.38, 12.61], [-11.78, 3.71, 13.31], [-11.78, 7.2, 14.12], [-9.64, 1.43, 14.54], [-9.64, 4.92, 15.34], [-11.78, 3.29, 16.14], [-9.64, 7.6, 16.15], [-11.78, 0.6, 16.95], [-11.78, 5.74, 17.75], [-9.64, 2.88, 18.17], [-9.64, 8.02, 18.98], [-11.78, 1.02, 19.77], [-9.64, 5.33, 19.78], [-11.78, 3.71, 20.58], [-11.78, 7.2, 21.39], [-9.64, 1.43, 21.81], [-9.64, 4.92, 22.61], [-11.78, 3.29, 23.41], [-9.64, 7.6, 23.42], [-11.78, 0.6, 24.21], [-11.78, 5.74, 25.02], [-9.64, 2.88, 25.44], [-9.64, 8.02, 26.25], [-11.76, 1.04, 27.06], [-9.57, 5.34, 27.14], [-11.77, 3.73, 27.97], [-11.77, 7.1, 28.52], [-9.46, 1.43, 29.02], [-9.39, 5.05, 30.1], [-11.7, 3.75, 30.81], [-9.9, 7.79, 30.68], [-11.96, 0.96, 31.01], [-9.74, 2.7, 32.67], [-6.85, 5.69, 60.1], [-8.81, 4.49, 59.84], [-11.3, 6.88, 59.9], [-11.68, 3.54, 58.24], [-12.11, 6.84, 56.43], [-8.04, 4.55, 56.43], [-10.07, 5.7, 56.29], [-8.47, 7.85, 54.55], [-9.66, 2.4, 54.36], [-10.48, 0.37, 54.37], [-10.08, 5.7, 52.6], [-9.65, 0.38, 50.84], [-10.5, 2.39, 50.83], [-11.69, 7.86, 50.65], [-10.08, 5.7, 48.94], [-12.1, 4.54, 48.76], [-8.04, 6.85, 48.76], [-8.47, 3.54, 46.99], [-8.88, 6.84, 45.23], [-11.27, 4.55, 45.23], [-0.43, 5.7, 45.04], [-8.47, 3.54, 43.35], [-9.66, 6.71, 43.16], [-10.48, 4.68, 43.16], [-10.08, 1.38, 41.4], [-9.65, 4.69, 39.63], [-10.5, 6.7, 39.63], [-11.69, 3.54, 39.45], [-6.81, 5.66, 37.7], [-8.88, 4.58, 37.56], [-11.32, 6.85, 37.56], [-8.5, 8.05, 36.12], [-12.19, 6.34, 32.35], [-7.32, 4.94, 33.03], [-9.07, 6.36, 33.56], [-0.42, 5.69, 60.1], [-2.39, 4.49, 59.84], [-4.87, 6.88, 59.9], [-5.25, 3.54, 58.24], [-5.69, 6.84, 56.43], [-1.61, 4.55, 56.43], [-3.65, 5.7, 56.29], [-2.04, 7.85, 54.55], [-3.24, 2.4, 54.36], [-4.06, 0.37, 54.37], [-3.65, 5.7, 52.6], [-3.23, 0.38, 50.84], [-4.07, 2.39, 50.83], [-5.26, 7.86, 50.65], [-3.65, 5.7, 48.94], [-5.68, 4.54, 48.76], [-1.62, 6.85, 48.76], [-2.04, 3.54, 46.99], [-2.45, 6.84, 45.23], [-4.84, 4.55, 45.23], [-6.86, 5.7, 45.04], [-2.04, 3.54, 43.35], [-3.24, 6.71, 43.16], [-4.06, 4.68, 43.16], [-3.65, 1.38, 41.4], [-3.23, 4.69, 39.63], [-4.07, 6.7, 39.63], [-5.26, 3.54, 39.45], [-0.5, 5.7, 37.62], [-2.54, 4.56, 37.5], [-4.78, 6.81, 37.53], [-2.44, 7.64, 35.11], [-5.51, 6.25, 33.3], [-1.44, 4.11, 34.25], [-3.57, 4.93, 33.66], [-10.07, 1.38, 60.1], [-12.03, 0.17, 59.84], [-1.66, 2.56, 59.9], [-2.04, 7.85, 58.24], [-2.47, 2.53, 56.43], [-11.25, 0.23, 56.43], [-0.43, 1.39, 56.29], [-11.68, 3.54, 54.55], [-12.88, 6.71, 54.36], [-0.84, 4.68, 54.37], [-0.43, 1.38, 52.6], [-12.87, 4.69, 50.84], [-0.86, 6.7, 50.83], [-2.04, 3.54, 50.65], [-0.44, 1.39, 48.94], [-2.46, 0.23, 48.76], [-11.26, 2.53, 48.76], [-11.68, 7.85, 46.99], [-12.09, 2.53, 45.23], [-1.63, 0.24, 45.23], [-3.65, 1.38, 45.04], [-11.68, 7.85, 43.35], [-12.88, 2.4, 43.16], [-0.84, 0.37, 43.16], [-0.43, 5.7, 41.4], [-12.87, 0.38, 39.63], [-0.86, 2.39, 39.63], [-2.04, 7.86, 39.45], [-10.25, 1.56, 37.68], [-12.19, 0.24, 37.53], [-1.75, 2.53, 37.6], [-11.2, 4.33, 35.12], [-1.17, 2.19, 35.44], [-10.96, 7.76, 33.49], [-12.2, 0.7, 34.76], [-3.64, 1.38, 60.1], [-5.6, 0.17, 59.84], [-8.09, 2.56, 59.9], [-8.47, 7.85, 58.24], [-8.9, 2.53, 56.43], [-4.82, 0.23, 56.43], [-6.86, 1.39, 56.29], [-5.25, 3.54, 54.55], [-6.45, 6.71, 54.36], [-7.27, 4.68, 54.37], [-6.86, 1.38, 52.6], [-6.44, 4.69, 50.84], [-7.29, 6.7, 50.83], [-8.47, 3.54, 50.65], [-6.86, 1.39, 48.94], [-8.89, 0.23, 48.76], [-4.83, 2.53, 48.76], [-5.26, 7.85, 46.99], [-5.67, 2.53, 45.23], [-8.05, 0.24, 45.23], [-10.07, 1.38, 45.04], [-5.25, 7.85, 43.35], [-6.45, 2.4, 43.16], [-7.27, 0.37, 43.16], [-6.86, 5.7, 41.4], [-6.44, 0.38, 39.63], [-7.29, 2.39, 39.63], [-8.47, 7.86, 39.45], [-3.66, 1.26, 37.76], [-5.7, 0.18, 37.56], [-8.1, 2.55, 37.57], [-5.31, 3.32, 35.8], [-8.21, 3.08, 34.12], [-5.64, 7.82, 34.76], [-6.82, 1.12, 33.94]], "largest_force_eV_per_A": 0.012}, "notes_on_the_results": {"warnings": ["Alone, the slab of BaAu₂P₄ has states deep in its gap, as a face that isn't fully reconstructed does. Its bare levels, the dipole and the work may therefore be far from a real surface's, and so may the line-up where the crystals hardly bond.", "The joined cell has next to no gap in r²SCAN, so the offsets depend on how the states there are filled.", "The joined cell has rearranged, moving an atom of P in BaAu₂P₄ by 1.9 Å, and another search could end elsewhere.", "The crystals have begun to react or mix, and the values include that. These atoms have lost at least half of their shortest bonds to their own crystal, and are bonded to the other: 1 P of BaAu₂P₄ (from Au to Th).", "Alone, the slab of BaAu₂P₄ has rearranged, moving an atom of Au by 3.3 Å. Its bare levels are that slab's, and the work is measured against it.", "The joined cell is the search's own, and wasn't started again from the lower bare film, so it may not be the lowest. A lower one would have a higher work, and could have another line-up and dipole.", "The comparison with measurements had each search's own bare slabs and joined cell, so it doesn't test a work that is found this way."], "why_null": "Values of valence_offset_eV, conduction_offset_eV, work_of_separation_J_per_m2, interface_dipole_eV and alignment that aren't known to be sound are left out."}, "run_times": ["structure search with the learned potential PET-MAD and D3 (266 atoms): 824 s on 16 vCPUs (AMD EPYC).", "r²SCAN+rVV10 potentials and edges of a bulk crystal in our DFT code, 2 runs (12 to 14 atoms): 7 to 11 s each on 16 vCPUs (AMD EPYC).", "HSE06 band edges of a bulk crystal in our DFT code, 2 runs (12 to 14 atoms): 9 to 13 s each on 16 vCPUs (AMD EPYC).", "r²SCAN+rVV10 relaxation of a slab in our DFT code, 3 runs (126 to 266 atoms): 273 to 2,087 s each on 16 vCPUs (AMD EPYC).", "r²SCAN+rVV10 single point of a slab in our DFT code (266 atoms): 353 s on 60 vCPUs (AMD EPYC).", "r²SCAN+rVV10 single point of a slab in our DFT code, 2 runs (126 to 140 atoms): 149 to 212 s each on 16 vCPUs (AMD EPYC).", "r²SCAN+rVV10 relaxation of the film that starts from the table's slab in our DFT code (140 atoms): 654 s on 16 vCPUs (Intel Xeon).", "r²SCAN+rVV10 single point of the film that starts from the table's slab in our DFT code (140 atoms): 427 s on 16 vCPUs (Intel Xeon).", "HSE06 band edges of ThS₂, at listed points and over the zone, in our DFT code (12 atoms): 12 s on 16 vCPUs (AMD EPYC).", "HSE06 band edges of BaAu₂P₄, at listed points and over the zone, in our DFT code (14 atoms): 24 s on 16 vCPUs (Intel Xeon)."]}